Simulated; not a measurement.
{"property": "segregation of a dopant, solute or vacancy to a planar fault", "host": "SiC", "host_structure": "zinc-blende", "fault": "extrinsic stacking fault on (1 1 1)", "guest": "O on a site of C, neutral", "series": ["Guests on sites of C at the extrinsic stacking fault on (1 1 1) in zinc-blende SiC"], "definition": "A segregation energy is that of the cell with the guest at a site, less that with it at the reference, 11.6 Å from the fault's middle. A negative one means that the fault binds the guest. The record is for this charge alone, which needn't be the stable one.", "method": "r²SCAN, with plane waves and PAW, in a fixed periodic cell of 240 sites, in which the faults lie 25 Å apart and the guest 10.7 Å from its images. The learned potential PET-MAD, which knows no charge, relaxed 24 starts, with the guest or its neighbours pushed off each site. r²SCAN relaxed every atom, from each ideal site, and from six pushes of the guest or a neighbour, shaken and without symmetry. The plane waves faded out smoothly about a cutoff of 540 eV, with Gaussian smearing of 0.01 eV, and energies are taken to zero width. The k-mesh was 2×2×1, shifted off Γ. The DFT code's search for lower electronic states ran on each final structure, and included magnetic ones. HSE06 and PBEsol repeated the main sites as single points on r²SCAN's structures, at 510 and 510 eV. The structures were scaled by 1.000 for PBEsol, which brings the pure host to that functional's own volume. There is no spin–orbit coupling, and no vibration or temperature. Neighbours are listed out to 2.30 Å, or to 1.22 times the nearest one's distance if that is more.", "known_errors": "No segregation energy has been checked against a measurement. Wider or longer cells moved ten guests' energies by 0.003 eV (3%) on average, and at most by 0.019. A search with about three times the starts, and harder shakes, changed one of 32 cases drawn at random by over 0.01 eV: an interstitial H, by 0.08. None of those guests had a lone pair.", "doubts": ["Some of these results are doubtful; see the notes after them."], "segregation_energy_on_the_site_nearest_the_fault's_middle_eV": {"r2SCAN": 0.488, "HSE06": 0.388, "PBEsol": 0.78}, "lowest_site_near_the_fault": {"height_ang": -4.1}, "relaxation_volume_at_the_reference_from_the_cell's_pressure_r2SCAN_ang3": 0.4, "clean_fault_r2SCAN": {"energy_mJ_per_m2": -1.5, "expansion_along_the_normal_ang": 0.015, "volume_for_each_site_ang3": 10.34}, "perfect_crystal_r2SCAN": {"space_group": "F-43m (216)", "unstrained_cell_to_which_the_indices_refer": {"a_ang": 4.356, "b_ang": 4.356, "c_ang": 4.356, "alpha": 90.0, "beta": 90.0, "gamma": 90.0}, "bulk_modulus_at_fixed_shape_and_sites_GPa": 227, "unstrained_gap_eV": 1.72}, "structures_r2SCAN": {"about": "The atoms are those nearest the guest, in Å from it, with z along the fault's normal.", "cell_ang": [[9.241, -5.336, 0.0], [0.0, 10.671, 0.0], [0.0, 0.0, 25.167]], "at_a_height_of_0.94_ang": ["O 0.000 0.000 0.000", "Si 0.000 0.435 -1.615", "Si 0.000 -1.364 0.973", "Si 1.393 1.592 1.151", "Si -1.393 1.592 1.151", "C -1.570 -0.364 -2.158", "C 1.570 -0.364 -2.158", "C -1.571 -2.150 0.401", "C 1.571 -2.150 0.401", "Si -1.556 -2.131 -1.491", "Si 1.556 -2.131 -1.491", "C 2.963 0.601 0.435", "C -2.963 0.601 0.435", "C 0.000 2.278 -2.040", "C 0.000 -1.164 2.867", "Si 3.054 0.566 -1.459", "Si -3.054 0.566 -1.459", "Si -3.059 -1.191 1.051", "Si 3.059 -1.190 1.051"], "at_the_reference": ["O 0.000 0.000 0.000", "Si 0.000 0.216 -1.865", "Si -1.590 -0.691 0.728", "Si 1.593 -0.694 0.729", "Si -0.003 2.452 0.867", "C -1.541 -2.422 0.086", "C 1.539 -2.423 0.085", "C -0.001 -1.545 -2.426", "C 1.525 1.129 -2.395", "C -1.526 1.128 -2.394", "C -1.521 -0.617 2.581", "C 1.521 -0.617 2.582", "C 3.049 0.259 0.089", "C -3.049 0.258 0.089", "C 1.576 2.947 0.078", "C -1.579 2.949 0.077", "C 0.000 2.045 2.654", "Si -0.001 -3.307 0.716", "Si -1.545 -2.432 -1.801", "Si 1.544 -2.432 -1.801"]}, "notes_on_the_results": {"doubts": ["The lowest form found isn't the same at every site, so a lower one may have been missed at some."]}, "run_times": ["r²SCAN relaxation of the perfect crystal, in the DFT code (2 atoms): 8 s on 8 vCPUs (AMD EPYC).", "r²SCAN relaxation of a fault, with single points of it and of the perfect crystal, in the DFT code (20 atoms): 52 s on 16 vCPUs (Intel Xeon 6975P-C).", "a search of a guest's sites and forms on the learned potential PET-MAD (240 atoms): 130 s on 16 vCPUs (AMD EPYC).", "r²SCAN runs of the wide cell without a guest, in the DFT code, 2 runs (240 atoms): 28 to 117 s each on 16 vCPUs (AMD EPYC 9755).", "r²SCAN relaxation and single point of a guest at one site, in the DFT code, 42 runs (240 atoms): 253 to 10,987 s each on 16 vCPUs (AMD EPYC, AMD EPYC 9755, Intel Xeon).", "HSE06 single points on r²SCAN's structures, in the DFT code (240 atoms): 61 s on one H100.", "PBEsol search for the perfect crystal's volume, in the DFT code (2 atoms): 3 s on 8 vCPUs (AMD EPYC).", "PBEsol single points on r²SCAN's structures, in the DFT code, 4 runs (240 atoms): 123 to 156 s each on 16 vCPUs (AMD EPYC, Intel Xeon 6975P-C)."]}